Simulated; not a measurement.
{"property": "nucleation of a metal on a surface: a small cluster, flat against heaped", "metal": "Cu", "atoms": 3, "substrate": "bare hexagonal La₂O₃(0001)", "series": ["Cu clusters on bare hexagonal La₂O₃(0001), by the number of atoms", "Clusters of 3 atoms on bare hexagonal La₂O₃(0001), by the metal", "Clusters of 3 Cu atoms, by the substrate"], "slab": "The slab was cut from the bulk crystal, with 2 layers of five planes, of which the lowest is held. Its back is bare and relaxed. Its cell has 90 atoms.", "method": "Plane-wave PAW DFT, with a dipole correction, a 2×2 k-mesh and 0.03 eV of Gaussian smearing, from which the energies are extrapolated to none. r²SCAN+rVV10 (cutoff 570 eV) chose the structures. PBEsol (510 eV) and rev-vdW-DF2 (510 eV) relaxed those again wherever they give a value, with no wider search. All are on r²SCAN+rVV10's lattice. In the DFT code each final energy had a search for lower electronic states with collinear spins, which doesn't try every magnetic order. There is no spin–orbit, zero-point or thermal term, and no vibrations were calculated. The free atom is in each method's lowest state, which needn't be the real atom's.", "search": "The learned potentials PET-MAD-S v1.6.0 and PET-OMat-S v1.0.0 (with D3) and a third one relaxed 370 random, grown and altered starts, and any that split or came within 4.3 Å of its periodic image was dropped. r²SCAN+rVV10 at 450 eV on a 1×1 k-mesh shifted off Γ began to relax 18 of their low structures, and went on with 7, of which 4 had the full settings. A potential also chose some of the relaxations' steps, but every structure here ends on DFT's own forces (at most 0.06 eV/Å, or 0.08 in the other relaxed methods).", "definitions": "A cluster is heaped if an atom sits on top of others, or stands over 1.2 Å above one and clearly further from the slab, so an upright one counts. Any other is called flat, and can be tilted, puckered or even three-dimensional. Either may be a saddle. One under which a bond of the slab has parted counts apart, as reacted. Reactions, alloying and defects weren't searched for. But for their difference, the energies are of the lower of flat and heaped, and a positive binding is a gain.", "known_errors": "This method missed our own marks against measurements. In r²SCAN+rVV10, dimers' binding on metals had a median error of 47% (0.09 eV; always guessing the measured median gives 34%), too strong in 6 of 14, with the right sign in 10 of 11 changes over 0.1 eV. Lone atoms' binding, nearly all on metals, had a median error of 26% (0.53 eV; always guessing the measured median gives 15%), too strong in 21 of 26, with the right sign in 48 of 62 changes over 0.1 eV. Whether the flat cluster of six is the lower gave the observed wetting in 50 of 59 pairs, and wrongly said 'wets' in 9 and 'does not wet' in 0, while guessing that metals alone are wetted gets 50. No nitride, silica or passivated face was among these. A search of twice the effort from another seed, on 25 random pairs of this sort, ended over 0.1 eV lower for 8 of 129 structures and as much higher for 1 (by at most 1.2 eV, or 11% of that one's binding against free atoms). It found 6 forms that the first hadn't, and missed 3. With a denser mesh (and a metal one layer thicker) or a wider sheet, the binding per atom of 12 clusters of four against free atoms moved by at most 0.09 eV (2%). Heaped less flat moved by at most 0.11 eV (10% of its mean size), but for one case whose new search missed the lowest heap, by 2.0 eV.", "energies_eV": {"heaped less flat, for the whole cluster (positive if flat is lower)": {"r²SCAN+rVV10": 0.39, "PBEsol": 0.39, "rev-vdW-DF2": 0.29}, "binding per atom, against lone adatoms": {"r²SCAN+rVV10": 0.99, "PBEsol": 1.11, "rev-vdW-DF2": 0.96}, "binding of the last atom, against a lone adatom": {"r²SCAN+rVV10": 1.29, "PBEsol": 1.37, "rev-vdW-DF2": 1.18}, "energy per atom over the bulk metal": {"r²SCAN+rVV10": 1.74, "PBEsol": 1.72, "rev-vdW-DF2": 1.55}, "binding per atom, against free atoms": {"r²SCAN+rVV10": 2.39, "PBEsol": 2.36, "rev-vdW-DF2": 2.05}}, "agreement_on_the_sign": {"heaped less flat, for the whole cluster (positive if flat is lower)": "all 3 methods agree", "binding per atom, against lone adatoms": "all 3 methods agree"}, "structures_in_r²SCAN+rVV10": {"surface_cell_ang": [[11.79, 0.0], [-5.89, 10.21]], "flat": {"shape": "planar", "raised_atoms": 0, "distances_between_neighbours_ang": [2.27, 2.34, 2.34], "each_atom's_nearest_in_the_slab_ang": ["O 1.87", "O 3.18, La 3.47, La 3.47", "O 1.87"], "heights_over_the_clean_slab's_highest_atom_but_H_ang": [1.76, 2.15, 1.76], "largest_move_of_a_slab_atom_but_H_ang": 0.92, "bader_charge_e": -0.06, "atoms'_Hirshfeld_moments_muB": [0.1, 0.3, 0.1], "moment_of_the_cell_muB": 1.0, "highest_filled_and_lowest_empty_level_on_the_mesh_from_the_vacuum_eV": [-3.86, -2.97], "binding_within_the_cluster_lifted_off_and_frozen_eV": 3.96, "binding_of_that_frozen_cluster_to_the_slab_eV": 3.22, "distance_to_its_periodic_image_ang": 9.5, "atoms_from_its_middle_ang": ["Cu -1.13 -0.67 -0.13", "Cu 0.00 1.34 0.26", "Cu 1.13 -0.67 -0.13"], "nearest_slab_atoms_ang": ["O 2.10 -1.27 -1.62", "O -2.10 -1.27 -1.62", "La -2.04 1.02 -2.53", "La 2.04 1.02 -2.53", "La 0.00 -2.42 -2.48", "O 0.00 2.17 -2.81"]}, "heaped": {"shape": "planar", "raised_atoms": 1, "distances_between_neighbours_ang": [2.24, 2.24, 2.61], "each_atom's_nearest_in_the_slab_ang": ["O 1.90", "O 4.09", "O 1.90"], "heights_over_the_clean_slab's_highest_atom_but_H_ang": [1.79, 3.37, 1.8], "largest_move_of_a_slab_atom_but_H_ang": 0.2, "bader_charge_e": -0.05, "atoms'_Hirshfeld_moments_muB": [0.2, 0.3, 0.2], "moment_of_the_cell_muB": 1.0, "highest_filled_and_lowest_empty_level_on_the_mesh_from_the_vacuum_eV": [-3.2, -2.64], "binding_within_the_cluster_lifted_off_and_frozen_eV": 3.94, "binding_of_that_frozen_cluster_to_the_slab_eV": 2.86, "distance_to_its_periodic_image_ang": 9.2, "atoms_from_its_middle_ang": ["Cu 1.30 -0.30 -0.53", "Cu 0.00 0.61 1.05", "Cu -1.30 -0.31 -0.52"], "nearest_slab_atoms_ang": ["O -2.00 -0.85 -2.21", "O 1.99 -0.85 -2.21", "La 1.97 1.50 -2.90", "La -1.98 1.50 -2.90", "La -0.01 -1.98 -2.97"]}}, "lone_adatom": {"binding_against_the_free_atom_eV": {"r²SCAN+rVV10": 1.4, "PBEsol": 1.25, "rev-vdW-DF2": 1.08}, "in_r²SCAN+rVV10": {"each_atom's_nearest_in_the_slab_ang": ["O 1.87"], "heights_over_the_clean_slab's_highest_atom_but_H_ang": [1.88], "largest_move_of_a_slab_atom_but_H_ang": 0.09, "bader_charge_e": -0.08, "atoms'_Hirshfeld_moments_muB": [0.8], "moment_of_the_cell_muB": 1.0, "highest_filled_and_lowest_empty_level_on_the_mesh_from_the_vacuum_eV": [-4.04, -2.59]}}, "free_atom's_unpaired_electrons": {"r²SCAN+rVV10": 1.0, "PBEsol": 1.0, "rev-vdW-DF2": 1.0, "HSE06+D3(BJ)": 1.0}, "bulk_metal_cohesive_energy_eV": {"r²SCAN+rVV10": 4.14, "PBEsol": 4.08, "rev-vdW-DF2": 3.6}, "clean_slab_in_r²SCAN+rVV10": {"band_edges_from_the_vacuum_on_a_3x3_mesh_through_Gamma_eV": [-5.77, -1.35]}, "other_runs": "Those of the lone adatom, the clean slab and the other references are in this pair's record of two atoms, and each smaller cluster's in its own.", "run_times": ["relaxations with a learned potential, and not DFT, 4 runs (93 atoms): 1 to 9 s each on one shared H100.", "search for a cluster's structures on the learned potential PET-MAD-S v1.6.0 (93 atoms): 553 s on 8 vCPUs (AMD EPYC).", "search for a cluster's structures on the learned potential PET-OMat-S v1.0.0 (93 atoms): 284 s on 8 vCPUs (AMD EPYC).", "r²SCAN+rVV10 points of a first look at a cluster, in the DFT code, 10 runs (93 atoms): 191 to 413 s each on 8 vCPUs (AMD EPYC 9755, Intel Xeon).", "r²SCAN+rVV10 points of a first look at a cluster (first steps chosen on PET-MAD-S v1.6.0, corrected to them), in the DFT code, 4 runs (93 atoms): 219 to 2,376 s each on 8 vCPUs (AMD EPYC 9755, Intel Xeon).", "r²SCAN+rVV10 points of a first look at a cluster (first steps chosen on PET-OMat-S v1.0.0, corrected to them), in the DFT code, 4 runs (93 atoms): 336 to 434 s each on 8 vCPUs (AMD EPYC 9755, Intel Xeon).", "r²SCAN+rVV10 points that relax a cluster (first steps chosen on PET-OMat-S v1.0.0, corrected to them), in the DFT code, 2 runs (93 atoms): 369 to 1,422 s each on 8 vCPUs (AMD EPYC, AMD EPYC 9755).", "r²SCAN+rVV10 points that relax a cluster, in the DFT code, 2 runs (93 atoms): 283 to 301 s each on 8 vCPUs (AMD EPYC 9755, Intel Xeon).", "r²SCAN+rVV10 points that relax a cluster (first steps chosen on PET-MAD-S v1.6.0, corrected to them), in the DFT code, 3 runs (93 atoms): 330 to 724 s each on 8 vCPUs (AMD EPYC 9755, Intel Xeon).", "r²SCAN+rVV10 points that relax a cluster, with the search for lower states (first steps chosen on PET-OMat-S v1.0.0, corrected to them), in the DFT code (93 atoms): 557 s on 16 vCPUs (Intel Xeon 6975P-C).", "r²SCAN+rVV10 points that relax a cluster, with the search for lower states (first steps chosen on PET-MAD-S v1.6.0, corrected to them), in the DFT code, 2 runs (93 atoms): 576 to 2,700 s each on 16 vCPUs (AMD EPYC, Intel Xeon).", "r²SCAN+rVV10 points that relax a cluster, with the search for lower states, in the DFT code (93 atoms): 1,084 s on 16 vCPUs (Intel Xeon 6975P-C).", "PBEsol points that relax a cluster, with the search for lower states (first steps chosen on PET-OMat-S v1.0.0, corrected to them), in the DFT code (93 atoms): 834 s on 16 vCPUs (Intel Xeon 6975P-C).", "rev-vdW-DF2 points that relax a cluster, with the search for lower states (first steps chosen on PET-OMat-S v1.0.0, corrected to them), in the DFT code (93 atoms): 1,960 s on 16 vCPUs (Intel Xeon).", "r²SCAN+rVV10 single points of a cluster lifted off its slab, with the search for lower states, in the DFT code, 2 runs (3 atoms): 105 to 263 s each on 8 vCPUs (AMD EPYC 9755, Intel Xeon).", "PBEsol points that relax a cluster, with the search for lower states, in the DFT code (93 atoms): 394 s on 16 vCPUs (AMD EPYC).", "rev-vdW-DF2 points that relax a cluster, with the search for lower states, in the DFT code (93 atoms): 1,009 s on 16 vCPUs (Intel Xeon)."]}